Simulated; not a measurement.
{"formula": "V7Te12", "space_group": "C2/m", "property": "Bader charges", "method": {"name": "r²SCAN+rVV10, with Bader's analysis of the density", "program": "our DFT code", "known_error": "In our tests on over 100 crystals, our DFT code's and VASP's mean charges of an element differed by 0.01 e in the median, and by about 0.3 e at most, in perchlorates, where our DFT code's match a calculation with all the electrons."}, "notes": ["Sites are numbered by element in the order of the structure's list, and are given only where an element's atoms differ by 0.05 e or more.", "A Bader charge is not an oxidation state: in a salt it's usually smaller, and in an alloy it also counts how the atoms share the space.", "Our own script averages the atoms' charges, and gives any maximum of the density on a bond between two like atoms of a non-metal or metalloid to those atoms.", "Electrons between the atoms, as in an electride, count as an atom's unless the density has a maximum there.", "The values leave out spin–orbit coupling.", "The remaining notes are on the crystal's structure and ground state.", "r²SCAN+rVV10 can give a metal moments that are too large, or that the real one lacks, and can choose the wrong order.", "r²SCAN's large moments on V made several metals' volumes over 5% too large in our tests."], "values": {"mean_charges_e": {"V": 1.12, "Te": -0.65}, "charges_of_unlike_sites_e": {"Te1": -0.57, "Te2": -0.73, "Te3": -0.73, "Te4": -0.57}, "mean_basin_volumes_Å3": {"V": 11.9, "Te": 32.8}}, "structure": {"cell": {"a": 6.421, "b": 11.189, "c": 13.471, "beta": 99.21}, "sites": [["V", "2a", 0, 0, 0], ["V", "4i", 0.0785, 0, 0.2471], ["V", "8j", 0.0811, 0.3373, 0.249], ["Te", "4i", 0.2063, 0, 0.6233], ["Te", "4i", 0.2985, 0, 0.8798], ["Te", "8j", 0.2035, 0.1695, 0.1227], ["Te", "8j", 0.2139, 0.3338, 0.6251]], "relaxed_in": "r²SCAN+rVV10", "starting_structure": "a guess, made by putting other elements into a known structure and scaling its cell"}, "ground_state": {"method": "r²SCAN+rVV10", "program": "our DFT code", "energy_above_hull_meV_per_atom": 135, "magnetic_order": "antiferromagnetic"}, "run_times": {"this_property": ["Our DFT code, r²SCAN+rVV10 single point with Bader charges (38 atoms, 120 k-points, spin-polarised): 6.1 min on 16 vCPUs (AMD EPYC)."]}}